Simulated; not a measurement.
{"material": "P6₃/mmc MoTe₂(0001) on I4/mmm Ca₄P₂O(001)", "family": "junctions of semiconductors and insulators", "design": {"substrate": "Ca4P2O", "film": "MoTe2", "fit": 1}, "method": "One abrupt interface between two stoichiometric slabs in vacuum, at 0 K, with the film strained to the substrate. Indices are on the axes of each space group's standard setting. Each crystal was relaxed beforehand in r²SCAN+rVV10 in VASP. The learned potential PET-MAD ranked its faces and endings, and with D3 chose the arrangement, and but for magnetic metals and some other magnets set the film's thinning and inner displacements and each slab's far face, which DFT holds as they are. r²SCAN+rVV10 in our DFT code (PAW, 480 eV, dipole correction) relaxed up to 6 Å on each side of the interface, and the same atoms of each slab alone, for up to three pairs of endings. The values are those of the pair with the highest work of separation less the cost of its two cuts, which is the potential's less what the bare slabs gain in DFT. Band edges are those of the unstrained bulk crystals in HSE06, plus any spin–orbit shift from r²SCAN in VASP, lined up by the atoms' potentials in each slab's middle, and followed to the interface along any field there.", "check_against_measurements": {"summary": "The valence offsets were compared with published measurements on 103 pairs, whatever face was measured, and the conduction offsets on 40, many of them derived from measured gaps. They were 0.91 and 0.93 eV off (root mean square). Half of the valence offsets were within 0.38 eV, but 19 missed by over 1 eV, and the worst by 3.9 eV. Sorted afterwards, those with a face that is said to be made neutral by a partly filled plane, or with a warning of a field, did no better than predicting no change, and those with a gap of over 6 eV were about 1.2 eV off. The work and the dipole are unchecked. About a fifth of the library was added after this comparison: most of its magnets, ordered alloys and semimetals, every crystal of over 24 atoms, and those with Pr, Nd or a noble gas.", "properties": {"valence offset": {"bar": "missed, with a mean error in a change of 0.92 eV, against a bar of 0.35 and 1.76 for predicting no change", "least_change_taken_as_resolved": "0.95 eV"}, "conduction offset": {"bar": "missed, with a mean error in a change of 0.70 eV, against a bar of 0.35 and 1.42 for predicting no change", "least_change_taken_as_resolved": "0.95 eV"}}}, "known_limit": "Our DFT code often warns that a k-mesh, which is shifted off Γ, lacks the crystal's symmetry. For 107 bulk crystals with that warning, the HSE06 gaps were within 0.1 eV of VASP's. Its effect on the slabs is untested.", "warnings": ["Nothing tests how far the two crystals would react in time, or whether this interface could be grown. Other faces, endings or oxygen contents can give very different values."], "substrate": {"formula": "Ca4P2O", "space_group": "I4/mmm", "lattice_lengths_A": [4.483, 4.483, 15.008], "face": "(001)", "cells_in_the_ending": 1, "outer_planes_before_relaxing": "Ca, P at 0.6 Å, Ca₂O at 2.6 Å", "on_the_relaxed_bare_face": "each element's outermost atom lies at a depth of 0.0 Å for Ca, 0.4 Å for P and 2.4 Å for O", "hse06_gap_eV": 2.04, "r2scan_rvv10_gap_without_spin_orbit_coupling_eV": 1.58, "spin_orbit_coupling_included": false, "bare_ionisation_energy_eV": 3.97, "bare_electron_affinity_eV": 1.94}, "film": {"formula": "MoTe2", "space_group": "P6_3/mmc", "lattice_lengths_A": [3.546, 3.546, 14.239], "face": "(0001)", "cells_in_the_ending": 1, "outer_planes_before_relaxing": "Te, Mo at 1.8 Å", "on_the_relaxed_bare_face": "each element's outermost atom lies at a depth of 0.0 Å for Te and 1.8 Å for Mo", "note": "The lattice lengths are the unstrained crystal's, and the bare levels the strained film's.", "hse06_gap_eV": 1.21, "r2scan_rvv10_gap_without_spin_orbit_coupling_eV": 0.9, "spin_orbit_coupling_included": true, "bare_ionisation_energy_eV": 5.18, "bare_electron_affinity_eV": 3.97}, "fit": "9 cells of MoTe₂(0001) on 5 of Ca₄P₂O(001), with [1-100] along [1-10], in 100.5 Å² and 213 atoms; the film is strained by +3.2% and −0.7% in the plane and −0.9% along its normal", "values": {"valence_offset_eV": -0.45, "conduction_offset_eV": -1.28, "work_of_separation_J_per_m2": 0.48, "shortest_distance_across_A": 3.36, "interface_dipole_eV": 0.75, "alignment": "staggered (type II), with the lower conduction edge in MoTe₂ and the higher valence edge in Ca₄P₂O"}, "standard_errors": {}, "definitions": {"valence_offset_eV": "The film's valence edge less the substrate's.", "conduction_offset_eV": "The film's conduction edge less the substrate's.", "work_of_separation_J_per_m2": "The energy to part the interface into two relaxed slabs, with the film still strained.", "shortest_distance_across_A": "The shortest distance between an atom of the substrate and one of the film.", "interface_dipole_eV": "How far joining raises the film's levels against the substrate's, from where a common vacuum level puts them."}, "search": ["the learned potential PET-MAD, with D3's dispersion, relaxed 32 placings, and has a work of separation of 0.62 J/m² for this one", "Ca₄P₂O ends, before relaxing and in one cell of its face, in Ca, P at 0.6 Å, Ca₂O at 2.6 Å", "MoTe₂ ends, before relaxing and in one cell of its face, in Te, Mo at 1.8 Å"], "other_endings": [], "bonding": "shortest distance across 3.36 Å (Te–Ca, the film's atom first); contacts within 1.17 times their covalent radii and 0.7 Å of both atoms' shortest: Te–Ca 9.0 per nm² at 3.36–3.57 Å", "structure": {"cell_A": [[4.483, 4.483, 0.0], [-13.449, 8.966, 0.0], [0.0, 0.0, 61.44]], "symbols": "Ca P Ca Ca O P Ca Ca P Ca Ca O P Ca Ca P Ca Ca O P Ca Ca P Ca Ca O P Ca Ca P Ca Ca O P Ca Ca P Ca Ca O P Ca Ca P Ca Ca O P Ca Ca P Ca Ca O P Ca Ca P Ca Ca O P Ca Ca P Ca Ca O P Ca Ca P Ca Ca O P Ca Ca P Ca Ca O P Ca Ca P Ca Ca O P Ca Ca P Ca Ca O P Ca Ca P Ca Ca O P Ca Te Mo Te Te Mo Te Te Mo Te Te Mo Te Te Mo Te Te Mo Te Te Mo Te Te Mo Te Te Mo Te Te Mo Te Te Mo Te Te Mo Te Te Mo Te Te Mo Te Te Mo Te Te Mo Te Te Mo Te Te Mo Te Te Mo Te Te Mo Te Te Mo Te Te Mo Te Te Mo Te Te Mo Te Te Mo Te Te Mo Te Te Mo Te Te Mo Te Te Mo Te Te Mo Te Te Mo Te Te Mo Te Te Mo Te Te Mo Te Te Mo Te Te Mo Te", "substrate_atoms": 105, "positions_from_the_learned_potential_A": [[-8.96, 8.97, 6.94], [-6.73, 11.21, 7.39], [-6.73, 8.96, 9.45], [-8.97, 11.21, 9.45], [-8.97, 8.96, 9.41], [-6.72, 11.21, 11.51], [-8.97, 8.97, 12.07], [-6.72, 11.21, 14.37], [-8.97, 8.97, 14.93], [-8.97, 11.21, 16.97], [-6.72, 8.97, 16.97], [-6.72, 11.21, 16.97], [-8.97, 8.97, 19.02], [-6.72, 11.21, 19.57], [-8.97, 8.97, 21.88], [-6.72, 11.21, 22.44], [-6.72, 8.97, 24.51], [-8.96, 11.2, 24.52], [-8.96, 8.96, 24.53], [-6.71, 11.19, 26.51], [-8.94, 8.94, 27.07], [-4.48, 4.49, 6.94], [-2.25, 6.72, 7.39], [-2.24, 4.48, 9.45], [-4.49, 6.72, 9.45], [-4.48, 4.48, 9.41], [-2.24, 6.72, 11.51], [-4.48, 4.48, 12.07], [-2.24, 6.72, 14.37], [-4.48, 4.48, 14.93], [-4.48, 6.72, 16.97], [-2.24, 4.48, 16.97], [-2.24, 6.72, 16.97], [-4.48, 4.48, 19.02], [-2.24, 6.72, 19.57], [-4.48, 4.48, 21.88], [-2.24, 6.72, 22.44], [-2.24, 4.49, 24.54], [-4.49, 6.72, 24.53], [-4.48, 4.48, 24.52], [-2.23, 6.75, 26.5], [-4.53, 4.45, 27.07], [-4.48, 8.97, 6.94], [-6.73, 6.72, 7.39], [-2.24, 8.96, 9.45], [-8.97, 6.72, 9.45], [-4.48, 8.96, 9.41], [-6.72, 6.72, 11.51], [-4.48, 8.97, 12.07], [-6.72, 6.72, 14.37], [-4.48, 8.97, 14.93], [-8.97, 6.72, 16.97], [-2.24, 8.97, 16.97], [-6.72, 6.72, 16.97], [-4.48, 8.97, 19.02], [-6.72, 6.72, 19.57], [-4.48, 8.97, 21.88], [-6.72, 6.72, 22.44], [-2.24, 8.96, 24.48], [-8.96, 6.72, 24.49], [-4.48, 8.96, 24.48], [-6.74, 6.7, 26.51], [-4.43, 9.02, 27.09], [0.0, 0.01, 6.94], [2.24, 2.24, 7.39], [-11.21, 8.96, 9.45], [-0.0, 2.24, 9.45], [-8.97, 13.45, 9.41], [2.24, 2.24, 11.51], [4.48, 4.48, 12.07], [2.24, 2.24, 14.37], [0.0, 0.0, 14.93], [-0.0, 2.24, 16.97], [-11.21, 8.97, 16.97], [2.24, 2.24, 16.97], [0.0, 0.0, 19.02], [2.24, 2.24, 19.57], [0.0, 0.0, 21.88], [2.24, 2.24, 22.44], [-11.21, 8.96, 24.52], [-0.0, 2.24, 24.53], [-8.96, 13.45, 24.54], [2.24, 2.25, 26.51], [4.46, 4.49, 27.07], [0.0, 4.49, 6.94], [-2.25, 2.24, 7.39], [2.24, 4.48, 9.45], [-0.0, 6.72, 9.45], [-0.0, 4.48, 9.41], [-2.24, 2.24, 11.51], [-0.0, 4.48, 12.07], [-2.24, 2.24, 14.37], [-0.0, 4.48, 14.93], [-0.0, 6.72, 16.97], [2.24, 4.48, 16.97], [-2.24, 2.24, 16.97], [-0.0, 4.48, 19.02], [-2.24, 2.24, 19.57], [0.0, 4.48, 21.88], [-2.24, 2.24, 22.44], [2.24, 4.47, 24.49], [0.0, 6.72, 24.49], [0.0, 4.48, 24.53], [-2.26, 2.22, 26.52], [0.06, 4.52, 27.08], [-7.91, 8.53, 54.5], [-5.91, 8.04, 52.72], [-7.91, 8.53, 50.94], [-5.88, 8.07, 47.52], [-7.89, 8.56, 45.74], [-5.88, 8.07, 43.96], [-7.89, 8.55, 40.47], [-5.88, 8.07, 38.69], [-7.89, 8.56, 36.91], [-5.85, 8.1, 33.5], [-7.86, 8.59, 31.73], [-5.85, 8.1, 29.97], [-10.4, 11.02, 54.5], [-8.4, 10.53, 52.72], [-10.4, 11.02, 50.94], [-8.37, 10.56, 47.52], [-10.38, 11.05, 45.74], [-8.37, 10.56, 43.96], [-10.38, 11.04, 40.47], [-8.37, 10.56, 38.69], [-10.38, 11.05, 36.91], [-8.36, 10.58, 33.51], [-10.36, 11.07, 31.74], [-8.36, 10.6, 29.95], [-6.92, 12.01, 54.5], [-9.4, 7.04, 52.72], [-6.91, 12.02, 50.94], [-9.37, 7.07, 47.52], [-6.89, 12.04, 45.74], [-9.37, 7.07, 43.96], [-6.89, 12.04, 40.47], [-9.37, 7.07, 38.69], [-6.89, 12.04, 36.91], [-9.33, 7.1, 33.51], [-11.34, 7.57, 31.73], [-9.34, 7.1, 29.95], [0.56, 4.54, 54.5], [2.56, 4.06, 52.72], [0.56, 4.55, 50.94], [2.59, 4.08, 47.52], [0.58, 4.57, 45.74], [2.58, 4.08, 43.96], [0.58, 4.57, 40.47], [2.58, 4.08, 38.69], [0.58, 4.57, 36.91], [2.62, 4.11, 33.52], [0.63, 4.62, 31.73], [2.62, 4.11, 29.95], [-0.44, 1.06, 54.5], [-11.89, 9.54, 52.72], [-0.44, 1.06, 50.94], [-11.86, 9.56, 47.52], [-0.42, 1.09, 45.74], [-11.86, 9.56, 43.96], [-0.42, 1.08, 40.47], [-11.86, 9.56, 38.69], [-0.42, 1.08, 36.91], [-11.83, 9.57, 33.51], [-0.38, 1.11, 31.74], [-11.81, 9.57, 29.96], [-1.93, 7.03, 54.5], [0.07, 6.55, 52.72], [-1.93, 7.04, 50.94], [0.1, 6.57, 47.52], [-1.91, 7.06, 45.74], [0.09, 6.57, 43.96], [-1.91, 7.06, 40.47], [0.09, 6.57, 38.69], [-1.91, 7.06, 36.91], [0.12, 6.6, 33.51], [-1.88, 7.08, 31.73], [0.11, 6.61, 29.94], [-2.93, 3.55, 54.5], [-0.93, 3.06, 52.72], [-2.93, 3.55, 50.94], [-0.9, 3.09, 47.52], [-2.91, 3.58, 45.74], [-0.9, 3.09, 43.96], [-2.91, 3.57, 40.47], [-0.9, 3.08, 38.69], [-2.91, 3.57, 36.91], [-0.86, 3.12, 33.51], [-2.88, 3.59, 31.73], [-0.86, 3.11, 29.97], [-4.42, 9.52, 54.5], [-2.42, 9.04, 52.72], [-4.42, 9.53, 50.94], [-2.4, 9.06, 47.52], [-4.4, 9.55, 45.74], [-2.4, 9.07, 43.96], [-4.4, 9.55, 40.47], [-2.4, 9.06, 38.69], [-4.4, 9.55, 36.91], [-6.85, 4.6, 33.51], [-4.35, 9.59, 31.73], [-6.83, 4.59, 29.94], [-5.42, 6.04, 54.5], [-3.42, 5.55, 52.72], [-5.42, 6.04, 50.94], [-3.39, 5.58, 47.52], [-5.4, 6.07, 45.74], [-3.39, 5.58, 43.96], [-5.4, 6.06, 40.47], [-3.39, 5.58, 38.69], [-5.4, 6.06, 36.91], [-3.37, 5.59, 33.5], [-5.38, 6.09, 31.73], [-3.36, 5.6, 29.96]], "relaxed_positions_A": [[-8.96, 8.97, 6.94], [-6.73, 11.21, 7.39], [-6.73, 8.96, 9.45], [-8.97, 11.21, 9.45], [-8.97, 8.96, 9.41], [-6.72, 11.21, 11.51], [-8.97, 8.97, 12.07], [-6.72, 11.21, 14.37], [-8.97, 8.97, 14.93], [-8.97, 11.21, 16.97], [-6.72, 8.97, 16.97], [-6.72, 11.21, 16.97], [-8.97, 8.97, 19.02], [-6.72, 11.21, 19.57], [-8.97, 8.97, 21.88], [-6.72, 11.21, 22.44], [-6.72, 8.97, 24.5], [-8.96, 11.21, 24.5], [-8.96, 8.97, 24.54], [-6.71, 11.21, 26.51], [-8.96, 8.94, 27.02], [-4.48, 4.49, 6.94], [-2.25, 6.72, 7.39], [-2.24, 4.48, 9.45], [-4.49, 6.72, 9.45], [-4.48, 4.48, 9.41], [-2.24, 6.72, 11.51], [-4.48, 4.48, 12.07], [-2.24, 6.72, 14.37], [-4.48, 4.48, 14.93], [-4.48, 6.72, 16.97], [-2.24, 4.48, 16.97], [-2.24, 6.72, 16.97], [-4.48, 4.48, 19.02], [-2.24, 6.72, 19.57], [-4.48, 4.48, 21.88], [-2.24, 6.72, 22.44], [-2.24, 4.49, 24.52], [-4.48, 6.73, 24.52], [-4.48, 4.48, 24.54], [-2.22, 6.74, 26.5], [-4.53, 4.44, 27.02], [-4.48, 8.97, 6.94], [-6.73, 6.72, 7.39], [-2.24, 8.96, 9.45], [-8.97, 6.72, 9.45], [-4.48, 8.96, 9.41], [-6.72, 6.72, 11.51], [-4.48, 8.97, 12.07], [-6.72, 6.72, 14.37], [-4.48, 8.97, 14.93], [-8.97, 6.72, 16.97], [-2.24, 8.97, 16.97], [-6.72, 6.72, 16.97], [-4.48, 8.97, 19.02], [-6.72, 6.72, 19.57], [-4.48, 8.97, 21.88], [-6.72, 6.72, 22.44], [-2.24, 8.96, 24.47], [-8.97, 6.72, 24.48], [-4.48, 8.97, 24.53], [-6.74, 6.71, 26.51], [-4.44, 9.01, 27.04], [0.0, 0.01, 6.94], [2.24, 2.24, 7.39], [-11.21, 8.96, 9.45], [-0.0, 2.24, 9.45], [-8.97, 13.45, 9.41], [2.24, 2.24, 11.51], [4.48, 4.48, 12.07], [2.24, 2.24, 14.37], [0.0, 0.0, 14.93], [0.0, 2.24, 16.97], [-11.21, 8.97, 16.97], [2.24, 2.24, 16.97], [0.0, 0.0, 19.02], [2.24, 2.24, 19.57], [0.0, 0.0, 21.88], [2.24, 2.24, 22.44], [-11.21, 8.97, 24.5], [-0.0, 2.24, 24.51], [-8.97, 13.45, 24.54], [2.24, 2.25, 26.51], [4.46, 4.48, 27.02], [0.0, 4.49, 6.94], [-2.25, 2.24, 7.39], [2.24, 4.48, 9.45], [-0.0, 6.72, 9.45], [-0.0, 4.48, 9.41], [-2.24, 2.24, 11.51], [0.0, 4.48, 12.07], [-2.24, 2.24, 14.37], [0.0, 4.48, 14.93], [0.0, 6.72, 16.97], [2.24, 4.48, 16.97], [-2.24, 2.24, 16.97], [0.0, 4.48, 19.02], [-2.24, 2.24, 19.57], [0.0, 4.48, 21.88], [-2.24, 2.24, 22.44], [2.24, 4.48, 24.48], [0.0, 6.72, 24.47], [0.0, 4.48, 24.54], [-2.26, 2.22, 26.51], [0.05, 4.52, 27.04], [-7.9, 8.53, 54.58], [-5.9, 8.05, 52.81], [-7.9, 8.54, 51.03], [-5.87, 8.07, 47.61], [-7.87, 8.56, 45.83], [-5.87, 8.07, 44.05], [-7.87, 8.56, 40.55], [-5.87, 8.07, 38.77], [-7.87, 8.56, 36.99], [-5.85, 8.1, 33.5], [-7.86, 8.58, 31.73], [-5.85, 8.09, 29.96], [-10.39, 11.02, 54.58], [-8.39, 10.54, 52.81], [-10.39, 11.03, 51.03], [-8.36, 10.56, 47.61], [-10.36, 11.05, 45.83], [-8.36, 10.57, 44.05], [-10.36, 11.05, 40.55], [-8.36, 10.56, 38.77], [-10.36, 11.05, 36.99], [-8.35, 10.58, 33.51], [-10.36, 11.06, 31.73], [-8.36, 10.58, 29.94], [-6.9, 12.02, 54.58], [-9.38, 7.05, 52.81], [-6.9, 12.02, 51.03], [-9.36, 7.08, 47.61], [-6.88, 12.05, 45.83], [-9.36, 7.08, 44.05], [-6.88, 12.05, 40.55], [-9.36, 7.08, 38.77], [-6.88, 12.05, 36.99], [-9.34, 7.1, 33.5], [-11.35, 7.57, 31.73], [-9.35, 7.1, 29.95], [0.57, 4.55, 54.58], [2.57, 4.06, 52.81], [0.57, 4.55, 51.03], [2.6, 4.09, 47.61], [0.59, 4.58, 45.83], [2.6, 4.09, 44.05], [0.59, 4.57, 40.55], [2.6, 4.09, 38.77], [0.59, 4.58, 36.99], [2.62, 4.11, 33.5], [0.62, 4.61, 31.73], [2.62, 4.1, 29.95], [-0.43, 1.06, 54.58], [-11.87, 9.54, 52.81], [-0.43, 1.07, 51.03], [-11.85, 9.57, 47.61], [-0.4, 1.09, 45.83], [-11.85, 9.57, 44.05], [-0.4, 1.09, 40.55], [-11.85, 9.57, 38.77], [-0.4, 1.09, 36.99], [-11.83, 9.57, 33.51], [-0.38, 1.11, 31.73], [-11.83, 9.57, 29.94], [-1.92, 7.04, 54.58], [0.08, 6.55, 52.81], [-1.92, 7.04, 51.03], [0.11, 6.58, 47.61], [-1.9, 7.07, 45.83], [0.11, 6.58, 44.05], [-1.9, 7.06, 40.55], [0.11, 6.58, 38.77], [-1.9, 7.07, 36.99], [0.12, 6.6, 33.51], [-1.89, 7.07, 31.73], [0.11, 6.61, 29.94], [-2.92, 3.55, 54.58], [-0.91, 3.07, 52.81], [-2.92, 3.56, 51.03], [-0.89, 3.09, 47.61], [-2.89, 3.58, 45.83], [-0.89, 3.09, 44.05], [-2.89, 3.58, 40.55], [-0.89, 3.09, 38.77], [-2.89, 3.58, 36.99], [-0.87, 3.12, 33.5], [-2.88, 3.59, 31.73], [-0.87, 3.11, 29.96], [-4.41, 9.53, 54.58], [-2.41, 9.04, 52.81], [-4.41, 9.53, 51.03], [-2.38, 9.07, 47.61], [-4.39, 9.56, 45.83], [-2.38, 9.07, 44.05], [-4.39, 9.56, 40.55], [-2.38, 9.07, 38.77], [-4.39, 9.56, 36.99], [-6.85, 4.6, 33.51], [-4.36, 9.58, 31.73], [-6.84, 4.59, 29.94], [-5.41, 6.04, 54.58], [-3.4, 5.56, 52.81], [-5.41, 6.05, 51.03], [-3.38, 5.58, 47.61], [-5.38, 6.07, 45.83], [-3.38, 5.58, 44.05], [-5.38, 6.07, 40.55], [-3.38, 5.58, 38.77], [-5.38, 6.07, 36.99], [-3.37, 5.59, 33.5], [-5.37, 6.08, 31.73], [-3.37, 5.59, 29.95]], "largest_force_eV_per_A": 0.007}, "run_times": ["structure search with the learned potential PET-MAD and D3 (213 atoms): 193 s on 16 vCPUs (AMD EPYC).", "r²SCAN+rVV10 potentials and edges of a bulk crystal in our DFT code, 2 runs (6 to 7 atoms): 4 to 5 s each on 16 vCPUs (AMD EPYC).", "HSE06 band edges of a bulk crystal in our DFT code, 2 runs (6 to 7 atoms): 6 to 31 s each on 16 vCPUs (AMD EPYC, Intel Xeon).", "r²SCAN+rVV10 relaxation of a slab in our DFT code (213 atoms): 2,252 s on 60 vCPUs (Intel Xeon).", "r²SCAN+rVV10 single point of a slab in our DFT code (213 atoms): 515 s on 60 vCPUs (Intel Xeon).", "r²SCAN+rVV10 relaxation of a slab in our DFT code, 2 runs (105 to 108 atoms): 138 to 176 s each on 16 vCPUs (Intel Xeon).", "r²SCAN+rVV10 single point of a slab in our DFT code, 2 runs (105 to 108 atoms): 132 to 175 s each on 16 vCPUs (Intel Xeon)."]}